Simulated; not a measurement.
{"material": "P-3m1 AgBiS₂(0001) on Fm-3m Na₂O(111)", "family": "junctions of semiconductors and insulators", "design": {"substrate": "Na2O", "film": "AgBiS2", "fit": 1}, "method": "Our DFT code. r²SCAN+rVV10 with PAW at 480 eV and a dipole correction, on two stoichiometric slabs that meet at one interface, in vacuum. A metal's slab is about 12 Å thick, and another's about 18 to 22 Å, or less in the densest crystals. The learned potential PET-MAD, with D3, thins the strained film, relaxes each slab's far face, and searches the placings of a few stored endings. It moves a magnetic metal, and some other magnets, only as a whole, and those thin as a usual metal does. For up to three pairs of endings, DFT then relaxes up to 6 Å on each side of the interface, with the rest of the film rigid, and the same atoms of each slab alone. The values are those of the pair with the highest work of separation less the cost of its two cuts, which is the potential's less what the bare slabs gain in DFT. Band edges are the unstrained bulk crystals' in HSE06, plus spin–orbit shifts from r²SCAN in VASP where an element is as heavy as Cu (in a magnet, only with Se, Br, Te or I). They are lined up by the atoms' potentials in each slab's middle, and followed to the interface along any field there. Where a metal's carriers enter r²SCAN's own bands, they are read just behind the relaxed atoms. The crystals were relaxed once beforehand in VASP's r²SCAN+rVV10, and PET-MAD ranked their faces.", "check_against_measurements": {"summary": "The valence offsets were compared with published measurements on 103 pairs, whatever face was measured, and the conduction offsets on 40, many of them derived from measured gaps. They were 0.91 and 0.93 eV off (root mean square). Half of the valence offsets were within 0.38 eV, but 19 missed by over 1 eV, and the worst by 3.9 eV. Sorted afterwards, those with a face that is said to be made neutral by a partly filled plane, or with a warning of a field, did no better than predicting no change, and those with a gap of over 6 eV were about 1.2 eV off. The work and the dipole are unchecked. About a fifth of the library was added after this comparison: most of its magnets, ordered alloys and semimetals, every crystal of over 24 atoms, and those with Pr, Nd or a noble gas.", "properties": {"valence offset": {"bar": "missed, with a mean error in a change of 0.92 eV, against a bar of 0.35 and 1.76 for predicting no change", "least_change_taken_as_resolved": "0.95 eV"}, "conduction offset": {"bar": "missed, with a mean error in a change of 0.70 eV, against a bar of 0.35 and 1.42 for predicting no change", "least_change_taken_as_resolved": "0.95 eV"}}}, "known_limit": "Our DFT code often warns that a k-mesh, which is shifted off Γ, lacks the crystal's symmetry. For 107 bulk crystals with that warning, the HSE06 gaps were within 0.1 eV of VASP's. Its effect on the slabs is untested.", "no_result": "The band edges of bulk AgBiS₂ couldn't be calculated, so no DFT was run on the interface. The electrons did not reach self-consistency.", "run_times": ["structure search with the learned potential PET-MAD and D3 (84 atoms): 216 s on 16 vCPUs (AMD EPYC).", "r²SCAN+rVV10 potentials and edges of a bulk crystal in our DFT code, 2 runs (3 to 12 atoms): 5 to 9 s each on 16 vCPUs (AMD EPYC).", "HSE06 band edges of a bulk crystal in our DFT code, 2 runs (3 to 12 atoms): 6 to 21 s each on 16 vCPUs (Intel Xeon).", "a step, with no result: 388 s on 16 vCPUs (AMD EPYC)."]}